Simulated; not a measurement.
{"series": "Ordered monolayers: R–SH → RS* + ½ H₂; bare Ru(0001); 4.54 molecules per nm²", "what_changes": "the tail", "about": "These values are gathered from the members' own records, and the series may have further members that aren't given here. A pair of members is compared in the methods that have both. The methods disagree on it if two put it in opposite orders, each by more than any stated margin, and it's otherwise too close to tell if one is within that margin. Signs are counted likewise. A percentage is null where the mean size is within the margin. Agreement between methods doesn't show that they're right.", "quantities": [{"quantity": "the energy of the equation, per molecule, in eV", "members": [{"member": "R = ethyl", "rev-vdW-DF2": -2.29, "r²SCAN+rVV10": -2.48, "optB88-vdW": -2.22, "BEEF-vdW": -1.82}, {"member": "R = butyl", "rev-vdW-DF2": -2.42, "r²SCAN+rVV10": -2.61, "optB88-vdW": -2.44, "BEEF-vdW": -1.89}, {"member": "R = phenyl", "rev-vdW-DF2": -2.43, "r²SCAN+rVV10": -2.65, "optB88-vdW": -2.42, "BEEF-vdW": -1.91}, {"member": "R = benzyl", "rev-vdW-DF2": -2.45, "r²SCAN+rVV10": -2.65, "optB88-vdW": -2.51, "BEEF-vdW": -1.82}, {"member": "R = octyl", "rev-vdW-DF2": -2.77, "r²SCAN+rVV10": -2.97, "optB88-vdW": -2.93, "BEEF-vdW": -2.16}, {"member": "R = 11-aminoundecyl", "rev-vdW-DF2": -3.12, "r²SCAN+rVV10": -3.3, "optB88-vdW": -3.43, "BEEF-vdW": -2.49}, {"member": "R = 11-hydroxyundecyl", "rev-vdW-DF2": -3.18, "r²SCAN+rVV10": -3.4, "optB88-vdW": -3.46, "BEEF-vdW": -2.42}, {"member": "R = undec-10-enyl", "rev-vdW-DF2": -2.99, "r²SCAN+rVV10": -3.2, "optB88-vdW": -3.24, "BEEF-vdW": -2.31}, {"member": "R = undecyl", "rev-vdW-DF2": -3.0, "r²SCAN+rVV10": -3.21, "optB88-vdW": -3.25, "BEEF-vdW": -2.35}, {"member": "R = 12,12,12-trifluorododecyl", "rev-vdW-DF2": -3.11, "r²SCAN+rVV10": -3.31, "optB88-vdW": -3.47, "BEEF-vdW": -2.46}, {"member": "R = biphenyl-4-yl", "rev-vdW-DF2": -2.71, "r²SCAN+rVV10": -2.95, "optB88-vdW": -2.83, "BEEF-vdW": -2.06}, {"member": "R = dodecyl", "rev-vdW-DF2": -3.13, "r²SCAN+rVV10": -3.33, "optB88-vdW": -3.43, "BEEF-vdW": -2.45}, {"member": "R = octadecyl", "rev-vdW-DF2": -3.65, "r²SCAN+rVV10": -3.82, "optB88-vdW": -4.18, "BEEF-vdW": -2.96}], "agreement": {"margin": 0.1, "r²SCAN+rVV10 against rev-vdW-DF2": {"on_each_member's_sign": {"agree": 13, "disagree": 0}, "on_each_pair's_order": {"agree": 64, "disagree": 0, "too_close_to_tell": 14}, "mean_difference": -0.202, "mean_absolute_difference_as_percent_of_the_mean_size": 7.1, "mean_absolute_difference_in_changes_between_members_as_percent_of_their_mean_size": 4.6}, "optB88-vdW against rev-vdW-DF2": {"on_each_member's_sign": {"agree": 13, "disagree": 0}, "on_each_pair's_order": {"agree": 67, "disagree": 0, "too_close_to_tell": 11}, "mean_difference": -0.197, "mean_absolute_difference_as_percent_of_the_mean_size": 7.3, "mean_absolute_difference_in_changes_between_members_as_percent_of_their_mean_size": 43.5}, "BEEF-vdW against rev-vdW-DF2": {"on_each_member's_sign": {"agree": 13, "disagree": 0}, "on_each_pair's_order": {"agree": 62, "disagree": 0, "too_close_to_tell": 16}, "mean_difference": 0.627, "mean_absolute_difference_as_percent_of_the_mean_size": 21.9, "mean_absolute_difference_in_changes_between_members_as_percent_of_their_mean_size": 19.4}}}, {"quantity": "the change of work function, in eV"}]}